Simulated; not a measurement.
{"reaction": "Ni(CH2CHCH2)2 + CH3CH2OH → Ni(CH2CHCH2)(CH3CH2O) + CH3CHCH2", "what": "Protolysis in the gas: the CH3CH2O of CH3CH2OH takes the place of CH2CHCH2 on Ni, and that leaves with its H.", "abbreviations": {"CH2CHCH2": "allyl"}, "about": "One reaction of two uncharged molecules in the gas. The first is a precursor for atomic layer or chemical vapour deposition, a fragment of one or the product of its earlier exchanges, and the other a co-reactant, etchant, by-product or radical that it may meet. Such reactions run where doses overlap, and are only analogues of those on a surface. The reaction was listed by rule, so the same pair may react faster in another way, and its molecules may never have been made. Each is taken as a monomer, though some, such as BH3 and many of Al's, dimerise. Formulas show which atoms are joined, and no multiple bonds.", "method": {"program": "PySCF 2.15.1, in Gaussian basis sets with density fitting. Elements beyond Kr have scalar-relativistic core potentials, and lighter ones no relativity.", "search": "The learned potential OrbMol-v2 searched each molecule's shapes, conformers and spins. It sought the path from random guesses with the bonds half made, and by drawing the free molecules together, and followed each saddle down on both sides. Isomers of one complex are taken to interconvert freely.", "structures": "The lowest few forms of each molecule and the lowest path's saddles were relaxed in ωB97X-D3(BJ), in def2-TZVP with def2-SVP on C and H. So were that path's intermediates, and the reactants' complex and the deepest one where the potential binds them by over 34 kJ/mol, in one whole spin. That functional also gave the harmonic vibrations (by finite differences), the dipoles, the Mayer bond orders and the Hirshfeld charges, whose free atoms are spherical, spin-restricted Hartree–Fock ones.", "energies": "Single points on those structures in def2-TZVPD, with no counterpoise correction. ωB97M-V is the main method, and each molecule has the spin that is lowest in it. Open shells are unrestricted, and so is a singlet saddle, pair's complex or molecule with a partly filled d shell, where ωB97X-D3(BJ) finds that lower. Those states were tested for stability only in that functional, from which the others start. The d⁰ molecules of Cr, Ru and Os were tested too, unless a doubt says otherwise, but are taken as open shells only where all four functionals prefer that by 8 kJ/mol or more, since exact exchange favours it. Other singlet molecules are restricted and untested. r²SCAN has no exact exchange, and usually puts barriers too low. Spin–orbit coupling is left out, but for the levels of free O, OH and halogen atoms, which are from separate first-order PBE0 runs in our DFT code.", "CCSD(T)": "On restricted Hartree–Fock orbitals with a frozen core, in def2-TZVPP, plus MP2's change on going to def2-QZVPP. It isn't extrapolated to a complete basis. Transition metals' outer s and p shells, and the d shells of Ga to Br and In to I, are correlated in these valence bases with no counterpoise correction, which overbinds their saddles and complexes (by up to 26 kJ/mol, or 39%, in a few tests in MP2).", "thermal_terms": "Ideal gases at 1 bar, of rigid rotors with unscaled harmonic vibrations, each in one conformer. The entropy of modes under about 100 cm⁻¹ is damped by Grimme's formula. All the methods share these terms.", "rates": "Transition-state theory from the free reactants over each saddle, with Eckart's tunnelling. That is in series with their meeting, as hard spheres 5 Å across, and with the products' parting, by detailed balance with such a meeting (or for a single product, with its falling apart at kT/h). They're forward rates, in the limit of high pressure, with any complex in a steady state. An error of 10 kJ/mol changes one eightfold at 300 °C. The shared entropies' error can be tenfold too, and isn't in the spread."}, "known_errors": ["Against measurements on small molecules, ωB97M-V missed three of our five marks. Its reaction enthalpies are off by 7 kJ/mol on average (8%) in 27 cases with no transition metal, which passed, and by 20 (24%) in 14 with one, which missed. Its 16 rates of abstraction are off threefold on average, which passed. Its 12 other rates are off twentyfold, and their changes between like cases by 106%, which missed. The worst are its only two of transition metals: Ti(NMe2)4 with NH3 is ten million times too slow, for no known reason, and Fe(CO)4 with H2, which changes spin, 20,000 times too fast. Its 20 activation energies are off by 7 kJ/mol (42%), which missed. In that order CCSD(T), which lacks that Ti case, is off by 6%, 16%, elevenfold, eightfold and 21%. Four more cases have no calculated rate. Nearly all the rates are of silanes and germanes, and none is of Mo, W, Ru, Rh or Ir, nor of an exchange between centres, a silylation, an addition to an oxo or a transfer of O.", "In 47 random cases with a rate, most of them small, a separate search from other random starts gave one over ten times higher in 1 (2%), by 300,000 times, and over ten times lower in 2.", "DFT refines only the potential's lowest saddle for a stage, unless that fails. "], "molecules": {"Ni(CH2CHCH2)2": {"spin": "singlet", "reacting_bonds": ["Ni–C 1.97 Å, order 0.49; summed over that group's 3 donor atoms, 1.75"], "charges_e": ["Ni +0.10"], "dipole_D": 0.0, "symmetry_number": 2}, "CH3CH2OH": {"spin": "singlet", "reacting_bonds": ["H–O 0.96 Å, order 0.98"], "dipole_D": 1.66, "symmetry_number": 1}, "Ni(CH2CHCH2)(CH3CH2O)": {"search": "This form is from a further search, which started from a like molecule's form. It's 3 kJ/mol under the first search's in ωB97M-V, from which the path was sought.", "spin": "singlet", "other_spins_over_it_kJ_mol": {"triplet": {"ωB97M-V": 34.6, "PW6B95-D3(BJ)": 34.1, "PBE0-D3(BJ)": 31.4, "r²SCAN-D4": 61.3}}, "reacting_bonds": ["Ni–O 1.82 Å, order 0.72"], "charges_e": ["Ni +0.14"], "dipole_D": 2.67, "symmetry_number": 1}, "CH3CHCH2": {"spin": "singlet", "reacting_bonds": ["H–C 1.10 Å, order 0.96"], "dipole_D": 0.39, "symmetry_number": 1}}, "reaction_enthalpy_at_298_K_kJ_mol": {"ωB97M-V": 54.4, "PW6B95-D3(BJ)": 53.0, "PBE0-D3(BJ)": 57.9, "r²SCAN-D4": 56.5, "CCSD(T)": 56.1, "range": "4.9 kJ/mol, 9% of their mean size", "signs": "agree"}, "of_which_zero_point_kJ_mol": -4.8, "reaction_entropy_at_298_K_J_mol_K": 18.4, "ωB97M-V_reaction_free_energy_at_1_bar_kJ_mol": {"100 °C": 47.8, "200 °C": 46.3, "300 °C": 45.1, "400 °C": 43.9}, "paths": [{"whole_spin": "singlet", "tries": 184, "path": "The lowest found. A lower one may exist.", "stages": [{"saddle_between": "the reactants' complex and the products' complex, by descents on the potential, whose saddle is like this one", "imaginary_mode_cm-1": "1270i", "enthalpy_over_the_free_reactants_at_298_K_kJ_mol": {"ωB97M-V": 46.4, "PW6B95-D3(BJ)": 49.2, "PBE0-D3(BJ)": 37.9, "r²SCAN-D4": 27.8, "range": "21.4 kJ/mol, 53% of their mean size", "signs": "agree"}, "of_which_zero_point_kJ_mol": -7.6, "entropy_at_298_K_J_mol_K": -166.3, "parting": ["Ni–C 2.09 Å, order 0.55; summed over that group's 3 donor atoms, 0.78", "H–O 1.25 Å, order 0.37"], "forming": ["Ni–O 1.88 Å, order 0.51", "H–C 1.35 Å, order 0.57"], "charge_on_the_first_reactants_atoms_e": 0.04, "structure_Å": "Ni 0.00 0.00 0.00; C 0.02 1.45 1.37; H -0.89 1.99 1.11; H 0.16 1.24 2.44; C 1.16 1.53 0.53; H 2.14 1.26 0.93; C 0.96 1.55 -0.86; H 0.09 2.07 -1.28; H 1.81 1.40 -1.53; C -1.68 -2.80 -0.57; H -2.53 -3.14 -1.16; H -0.98 -3.60 -0.27; C -1.91 -1.77 0.38; H -2.84 -1.20 0.27; C -0.99 -1.29 1.32; H -1.38 -0.66 2.12; H -0.15 -1.95 1.60; C 2.24 -1.86 -1.53; H 3.09 -2.13 -2.19; H 1.98 -2.74 -0.93; H 2.58 -1.07 -0.85; C 1.04 -1.39 -2.35; H 1.32 -0.52 -2.96; H 0.74 -2.19 -3.05; O -0.07 -1.07 -1.54; H -0.86 -2.00 -1.28"}], "lowest_complexes_found": [{"what": "the products' complex", "enthalpy_over_the_free_reactants_at_298_K_kJ_mol": {"ωB97M-V": -15.4, "PW6B95-D3(BJ)": -9.5, "PBE0-D3(BJ)": -8.4, "r²SCAN-D4": -25.4, "range": "17.0 kJ/mol, 116% of their mean size", "signs": "agree"}, "entropy_at_298_K_J_mol_K": -157.7, "parting": ["Ni–C 2.12 Å, order 0.48; summed over that group's 3 donor atoms, 0.92", "H–O 2.52 Å, order 0.00"], "forming": ["Ni–O 1.82 Å, order 0.72", "H–C 1.10 Å, order 0.95"], "charge_on_the_first_reactants_atoms_e": 0.27}]}], "rates": {"°C": [100, 200, 300, 400], "log10_rate_constant_cm3_per_molecule_and_s": {"ωB97M-V": [-21.7, -20.2, -19.3, -18.6], "PW6B95-D3(BJ)": [-22.1, -20.5, -19.5, -18.8], "PBE0-D3(BJ)": [-20.5, -19.3, -18.5, -17.9], "r²SCAN-D4": [-19.1, -18.2, -17.6, -17.1], "range": [3.0, 2.3, 1.9, 1.7]}, "ωB97M-V_log10_chance_per_collision": [-12.3, -10.9, -9.9, -9.3], "ωB97M-V_limited_at_300_°C_by": "a saddle", "ωB97M-V_tunnelling_factor_at_the_highest_saddle": [1.0, 1.0, 1.0, 1.0]}, "doubts": ["Some of these results are doubtful; see the notes after them."], "notes_on_the_results": {"doubts": ["CCSD(T) is unsure for Ni(CH2CHCH2)2, whose T1 diagnostic is 0.046.", "CCSD(T) is unsure for Ni(CH2CHCH2)(CH3CH2O), whose T1 diagnostic is 0.048."]}, "run_times": ["search over shapes, conformers and spins, with the learned potential OrbMol-v2, 4 runs (9 to 17 atoms): 20 to 135 s each on 4 vCPUs (AMD EPYC, Intel Xeon).", "ωB97X-D3(BJ) relaxations and vibrations, and single points in four functionals, in PySCF (17 atoms): 743 s on 8 vCPUs (Intel Xeon).", "ωB97X-D3(BJ) relaxations and vibrations, and single points in four functionals, in PySCF, 2 runs (9 atoms): 112 to 117 s each on 4 vCPUs (AMD EPYC, Intel Xeon).", "ωB97X-D3(BJ) relaxations and vibrations, and single points in four functionals, in PySCF, 2 runs (17 atoms): 675 to 3,952 s each on 16 vCPUs (AMD EPYC).", "search for a reaction's path, with the learned potential OrbMol-v2, 2 runs (26 atoms): 1,058 to 1,142 s each on 16 vCPUs (AMD EPYC).", "ωB97X-D3(BJ) saddle search and vibrations, and single points in four functionals, in PySCF (26 atoms): 2,929 s on 8 vCPUs (AMD EPYC).", "ωB97X-D3(BJ) relaxation of a complex, its vibrations, and single points in four functionals, in PySCF (26 atoms): 2,930 s on 8 vCPUs (AMD EPYC).", "CCSD(T) in a triple-zeta basis, and MP2 in that and a quadruple-zeta one, in PySCF, 2 runs (17 atoms): 2,393 to 3,975 s each on 32 vCPUs (AMD EPYC).", "CCSD(T) in a triple-zeta basis, and MP2 in that and a quadruple-zeta one, in PySCF, 2 runs (9 atoms): 73 to 78 s each on 4 vCPUs (Intel Xeon)."]}